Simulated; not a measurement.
{"series": "Adsorption of the compounds SiX4 on bare monoclinic ZrO₂(-111), beyond DFT", "what_changes": "the ligands", "about": "These values are gathered from the members' own records, and the series may have further members that aren't given here. A pair of members is compared in the methods that have both. The methods disagree on it if two put it in opposite orders, each by more than any stated margin, and it's otherwise too close to tell if one is within that margin. Signs are counted likewise. A percentage is null where the mean size is within the margin. Agreement between methods doesn't show that they're right.", "quantities": [{"quantity": "adsorption energy, in eV", "methods_and_checks": ["Plane-wave PAW DFT, with one adsorbate in a periodic slab's cell. A learned potential proposed the poses, r²SCAN+rVV10 relaxed the best, and the other functionals took its lowest structure, which they relaxed again on metals and left as it was elsewhere, so another form may be lower in them. Each value is for the lowest structure found in which the adsorbate stays whole, counted from the clean slab and the free adsorbate, and is negative for binding. A member that reacted in every start, or in effect in its lowest structure, is missing. Reactions weren't searched for and no barrier was calculated, so a member with no remark on a lower product may be only metastable too. Members can also differ in their cell, as each one's coverage shows, and unlike surfaces in their slab's thickness and in how fully they're ended. The methods beyond DFT are single points on r²SCAN+rVV10's structures. The RPA takes the whole slab and PBEsol's orbitals, and rSE adds renormalised single excitations. A CCSD(T)-corrected value is RPA+rSE's on the slab, or failing that r²SCAN+rVV10's, plus CCSD(T)'s difference from it on a capped cluster."], "members": [{"member": "SiH4", "note": "0.8 per nm²; Si bonded to the surface's O at 1.73 Å; the search also met a lower product of a reaction, at -0.81 eV in r²SCAN+rVV10; in r²SCAN+rVV10 its class is unchecked against measurements; in RPA+rSE its class is unchecked against measurements", "RPA+rSE": -0.63, "RPA": -0.44, "r²SCAN+rVV10": -0.7, "rev-vdW-DF2": -0.44, "RPBE-D3": -0.3, "HSE06-D3": -0.88, "ωB97M-V": -0.71}, {"member": "SiCl4", "note": "0.8 per nm²; Si bonded to the surface's O at 1.68 Å; the search also met a lower product of a reaction, at -2.92 eV in r²SCAN+rVV10; in r²SCAN+rVV10 its class is unchecked against measurements; in RPA+rSE its class is unchecked against measurements", "RPA+rSE": -1.66, "RPA": -1.45, "r²SCAN+rVV10": -1.73, "rev-vdW-DF2": -1.43, "RPBE-D3": -1.14, "HSE06-D3": -2.04, "ωB97M-V": -1.87}], "agreement": {"margin": 0.05, "all methods": {"on_each_member's_sign": {"agree": 2, "disagree": 0}, "on_each_pair's_order": {"agree": 1, "disagree": 0}}, "RPA against RPA+rSE": {"on_each_member's_sign": {"agree": 2, "disagree": 0}, "on_each_pair's_order": {"agree": 1, "disagree": 0}, "mean_difference": 0.2, "mean_absolute_difference_as_percent_of_the_mean_size": 17.5, "mean_absolute_difference_in_changes_between_members_as_percent_of_their_mean_size": 1.9}, "r²SCAN+rVV10 against RPA+rSE": {"on_each_member's_sign": {"agree": 2, "disagree": 0}, "on_each_pair's_order": {"agree": 1, "disagree": 0}, "mean_difference": -0.07, "mean_absolute_difference_as_percent_of_the_mean_size": 6.1, "mean_absolute_difference_in_changes_between_members_as_percent_of_their_mean_size": 0.0}, "rev-vdW-DF2 against RPA+rSE": {"on_each_member's_sign": {"agree": 2, "disagree": 0}, "on_each_pair's_order": {"agree": 1, "disagree": 0}, "mean_difference": 0.21, "mean_absolute_difference_as_percent_of_the_mean_size": 18.3, "mean_absolute_difference_in_changes_between_members_as_percent_of_their_mean_size": 3.9}, "RPBE-D3 against RPA+rSE": {"on_each_member's_sign": {"agree": 2, "disagree": 0}, "on_each_pair's_order": {"agree": 1, "disagree": 0}, "mean_difference": 0.425, "mean_absolute_difference_as_percent_of_the_mean_size": 37.1, "mean_absolute_difference_in_changes_between_members_as_percent_of_their_mean_size": 18.4}, "HSE06-D3 against RPA+rSE": {"on_each_member's_sign": {"agree": 2, "disagree": 0}, "on_each_pair's_order": {"agree": 1, "disagree": 0}, "mean_difference": -0.315, "mean_absolute_difference_as_percent_of_the_mean_size": 27.5, "mean_absolute_difference_in_changes_between_members_as_percent_of_their_mean_size": 12.6}, "ωB97M-V against RPA+rSE": {"on_each_member's_sign": {"agree": 2, "disagree": 0}, "on_each_pair's_order": {"agree": 1, "disagree": 0}, "mean_difference": -0.145, "mean_absolute_difference_as_percent_of_the_mean_size": 12.7, "mean_absolute_difference_in_changes_between_members_as_percent_of_their_mean_size": 12.6}}}]}